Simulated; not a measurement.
{"title": "Diffusion of He through Ta, as an interstitial", "series": ["He in elemental metals, between the sites", "Light impurities in Ta, between the sites"], "method": "Plane-wave PAW DFT in VASP 6.6.1, in a neutral periodic cell of the ideal crystal, of fixed size, with no spin–orbit coupling. The supercells have no spin, though PBEsol tested the guest's main structures for a moment. The learned potentials PET-MAD-S 1.6 and PET-OMAD-S 1.0 proposed structures and shaped the optimiser's steps, and give none of the values. r²SCAN relaxed them with quicker settings: a coarse 2×2×2 k-mesh, a smearing of 0.2 eV, a cutoff of 400 eV, and softer PAW datasets, some with fewer semicore shells. Those also gave the guest's force constants, by central differences with the host held still. Its final energies are single points at 500 eV, with the recommended or harder datasets, on a 4×4×4 mesh in the coarse mesh's density (Harris's energy), extrapolated from a smearing of 0.1 eV to none. For those each structure was given any symmetry that it had within 0.1 Å, and stretched to those datasets' lattice, which was relaxed at 800 eV. r²SCAN+rVV10, PBEsol and RPBE gave single points at those structures on the coarse mesh, stretched to each one's own lattice (for r²SCAN+rVV10 only to first order, by the pressure), and take r²SCAN's correction for the mesh and its force constants. Each relaxed its own gases and elements.", "search": "Between them the potentials found 3 forms and tried 72 paths. r²SCAN's runs on those that could matter numbered 3 for single points, 2 for relaxations and 1 for searches for saddles. Each new saddle that converged was followed down to its ends. Twenty random cases were searched again, harder and from another seed but with the same potentials. They gave no path that was over 0.02 eV (1%) lower. The guest may push out a host atom that stays near, but the crystal has no other defect. In a real film, grain boundaries are often much faster than the lattice.", "definitions": "A migration barrier is the highest saddle of the lowest path found on which the guest can travel without end in those directions, over its lowest form. Directions are on the conventional cell's three axes. The diffusivity is a lone interstitial's, from harmonic transition-state theory for each hop found, summed over the crystal's network of them. It counts only the guest's own vibrations, and leaves out the host's, tunnelling, recrossing, expansion, melting and changes of phase. The theory fails where a barrier is under a few kT, and an error of 0.1 eV is 0.75 decades at 400 °C. The activation energy and D₀ are those of the tangent to ln D against 1/kT. The permeability is the interstitials' steady flux times a film's thickness, with 1 bar of each named gas on one side and no guest on the other. It assumes a dilute solution, surfaces in equilibrium with the gases, and that no compound of the guest forms, so under a reactive gas it's only a coefficient, to be scaled down to the guest's real activity. A relaxation volume is the defect's swelling of the crystal at a fixed shape: the rise in the cell's pressure times its volume, over the bulk modulus for an even scaling of the perfect crystal. A free crystal's can differ much where the crystal is anisotropic or its atoms shift under pressure, and a small one even in sign. The strain energy is roughly what the even swelling would release, and hasn't been taken off.", "known_errors": "We found no sound measurement for this sort of guest and host, so these values are unchecked. In tests, a still finer mesh moved barriers by up to 0.04 eV (3%) in eight cases, harder datasets at 600 eV by up to 0.01 eV (1%) in six, and a self-consistent density by as much in five. The fine mesh's own correction can be 0.2 eV (about 10%), so the path that the coarse one chose may not be quite the lowest. The cell's size wasn't tested. Relaxation volumes come from the coarse mesh, and were up to 12% off for five interstitials, and probably about 20% for copper's vacancy, though one doubtful test gave 50%. A hop that seemed to lie well under the highest had only one single point, which can miss its top.", "doubts": ["Some of these results are doubtful; see the notes after them."], "host": {"name": "Ta", "structure": "body-centred cubic", "space_group": "Im-3m (229)", "r²SCAN lattice constants, Å": [3.308, 3.308, 3.308], "r²SCAN bulk modulus, under a uniform stretch with no relaxation, GPa": 202, "supercell": "108 sites, about 14 Å or more from their images"}, "traps": "In r²SCAN, a vacancy binds this guest by 1.50 eV. Such traps lower the effective diffusivity, but not the steady permeation by interstitials.", "values": {"migration barrier in all three dimensions, eV": {"static": {"r²SCAN": 0.1, "r²SCAN+rVV10": 0.1, "PBEsol": 0.1, "RPBE": 0.08}, "with zero-point energies": {"r²SCAN": 0.09, "r²SCAN+rVV10": 0.09, "PBEsol": 0.09, "RPBE": 0.07}}, "agreement": "r²SCAN, r²SCAN+rVV10, PBEsol and RPBE put the lowest static barrier from 0.08 to 0.10 eV, a spread of 20% of r²SCAN's value.", "diffusivity": {"log₁₀ D, with D in m²/s": {"100 °C": {"r²SCAN": -8.5, "r²SCAN+rVV10": -8.5, "PBEsol": -8.5, "RPBE": -8.3}, "400 °C": {"r²SCAN": -7.9, "r²SCAN+rVV10": -7.9, "PBEsol": -7.9, "RPBE": -7.8}, "800 °C": {"r²SCAN": -7.6, "r²SCAN+rVV10": -7.6, "PBEsol": -7.6, "RPBE": -7.5}}, "activation energy at 400 °C, eV": {"r²SCAN": 0.1, "r²SCAN+rVV10": 0.11, "PBEsol": 0.1, "RPBE": 0.09}, "log₁₀ D₀ at 400 °C, with D₀ in m²/s": {"r²SCAN": -7.1, "r²SCAN+rVV10": -7.1, "PBEsol": -7.1, "RPBE": -7.1}}, "log₁₀ of the permeability, in atoms m⁻¹ s⁻¹": {"under He": {"100 °C": {"r²SCAN": -31.5, "r²SCAN+rVV10": -31.2, "PBEsol": -31.0, "RPBE": -34.7}, "400 °C": {"r²SCAN": -10.2, "r²SCAN+rVV10": -10.1, "PBEsol": -10.0, "RPBE": -12.0}, "800 °C": {"r²SCAN": -0.3, "r²SCAN+rVV10": -0.3, "PBEsol": -0.2, "RPBE": -1.5}}}}, "the lowest form, in r²SCAN": {"form": "The guest lies 1.85 Å from the nearest site, which is one of Ta.", "guest's nearest atoms' distances, Å": {"Ta": [2.02, 2.02, 2.02, 2.02]}, "guest's Bader charge, e": -0.22, "guest's Bader volume, Å³": 3.9, "quanta of the guest's vibrations, meV": [59, 61, 61], "relaxation volume, Å³": 5.8, "strain energy of the fixed cell, eV": 0.01, "atoms around the guest (x y z from it, Å)": "Ta 0.00 -1.80 -0.92; Ta -1.80 0.00 0.92; Ta 0.00 1.80 -0.92; Ta 1.80 0.00 0.92; Ta 1.66 0.00 -2.52; Ta 0.00 -1.66 2.52; Ta 0.00 1.66 2.52; Ta -1.66 0.00 -2.52"}, "the highest saddle for travel in all three dimensions, in r²SCAN": {"on a hop in which": "the guest moves 1.17 Å", "form": "The guest lies 1.69 Å from the nearest site, which is one of Ta.", "guest's nearest atoms' distances, Å": {"Ta": [1.92, 1.96, 1.96]}, "guest's Bader charge, e": -0.22, "guest's Bader volume, Å³": 3.9, "quanta of the guest's vibrations across the path, meV": [80, 80], "relaxation volume, Å³": 6.3, "strain energy of the fixed cell, eV": 0.01, "atoms around the guest (x y z from it, Å)": "Ta -1.35 0.00 1.35; Ta 0.51 -1.82 -0.51; Ta 0.51 1.82 -0.51; Ta 2.20 0.00 1.24; Ta -1.24 0.00 -2.20; Ta 2.13 0.00 -2.13; Ta -2.86 1.65 -0.47; Ta 0.47 -1.65 2.86; Ta 0.47 1.65 2.86; Ta -2.86 -1.65 -0.47"}, "path": {"about": "These hops can be repeated without end, with any steps between forms that differ by under 0.35 Å, which are taken to have no barrier and aren't listed. Energies here are r²SCAN's with the quicker settings, which can be 0.1 eV or more off, over form A, which is the lowest. A form with no energy wasn't fully relaxed in DFT, and its shape may be a learned potential's.", "forms": {"A": {"energy, eV": 0.0, "form": "The guest lies 1.85 Å from the nearest site, which is one of Ta.", "guest's nearest atoms' distances, Å": {"Ta": [2.02, 2.02, 2.02, 2.02]}}}, "hops": [{"from": "A", "to": "A", "in which": "the guest moves 1.17 Å", "top, eV": 0.11}]}, "notes_on_the_results": {"doubts": ["With zero-point energies the barrier is under 2 kT at 400 °C, so the diffusivities are only rough."]}, "run_times": ["a perfect crystal, relaxed in r²SCAN in VASP, 3 runs (1 atoms): 37 to 83 s each on 32 vCPUs (AMD EPYC, Intel Xeon).", "a perfect crystal, relaxed in PBEsol in VASP, 2 runs (1 atoms): 37 to 65 s each on 32 vCPUs (AMD EPYC, Intel Xeon).", "a perfect crystal, relaxed in RPBE in VASP, 2 runs (1 atoms): 53 to 56 s each on 32 vCPUs (AMD EPYC).", "a perfect crystal, relaxed in r²SCAN+rVV10 in VASP, 2 runs (1 atoms): 51 to 73 s each on 32 vCPUs (AMD EPYC).", "a reference gas, relaxed in r²SCAN in VASP, with its vibrations (1 atoms): 48 s on 16 vCPUs (AMD EPYC).", "a reference gas, relaxed in PBEsol in VASP, with its vibrations (1 atoms): 33 s on 16 vCPUs (AMD EPYC).", "a reference gas, relaxed in RPBE in VASP, with its vibrations (1 atoms): 43 s on 16 vCPUs (AMD EPYC).", "a reference gas, relaxed in r²SCAN+rVV10 in VASP, with its vibrations (1 atoms): 65 s on 16 vCPUs (AMD EPYC).", "single points in r²SCAN and r²SCAN+rVV10 in VASP, with Bader charges by critic2, and r²SCAN's levels on the fine mesh, 3 runs (108 to 109 atoms): 4,610 to 10,041 s each on 32 vCPUs (AMD EPYC).", "a PBEsol single point in VASP, on the coarse mesh, 3 runs (108 to 109 atoms): 1,259 to 1,692 s each on 16 vCPUs (AMD EPYC, Intel Xeon).", "a RPBE single point in VASP, on the coarse mesh, 3 runs (108 to 109 atoms): 1,387 to 1,869 s each on 16 vCPUs (AMD EPYC).", "a search for forms and paths with the learned potential PET-MAD-S 1.6, which only proposes structures (109 atoms): 690 s on 8 vCPUs (AMD EPYC).", "a search for forms and paths with the learned potential PET-OMAD-S 1.0, which only proposes structures (109 atoms): 596 s on 8 vCPUs (AMD EPYC).", "the choice of the next runs, with any further paths from the learned potential PET-MAD-S 1.6, 3 runs: 2 to 3 s each on 4 vCPUs (AMD EPYC).", "a r²SCAN single point in VASP, to screen a proposed structure, 3 runs (109 atoms): 1,365 to 1,416 s each on 16 vCPUs (AMD EPYC, Intel Xeon).", "a r²SCAN relaxation in VASP, with the guest's force constants, 2 runs (109 atoms): 3,627 to 6,421 s each on 32 vCPUs (AMD EPYC).", "a r²SCAN search for a saddle in VASP, with the guest's force constants and a descent to its ends (109 atoms): 5,421 s on 32 vCPUs (AMD EPYC).", "PBEsol single points in VASP, with and without spin, 2 runs (109 atoms): 4,400 to 5,920 s each on 16 vCPUs (AMD EPYC)."]}